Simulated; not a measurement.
{"formula": "RaCd2Sb2", "space_group": "P-3m1", "property": "band gap", "method": {"name": "HSE06, without phonons or spin–orbit coupling, but for the values that name the coupling", "program": "our DFT code", "known_error": "In our tests on 27 semiconductors to which it gave under 1 eV, HSE06 missed the measured gap by 0.2 eV on average."}, "notes": ["HSE06's band edges were sought on its k-mesh, at points where the ground state's bands lie at or near their edges, and where its own levels pointed to a narrower gap. So a place that symmetry doesn't fix is usually taken from those bands, and is only rough.", "The change that spin–orbit coupling makes to the gap is from HSE06 made self-consistent with it.", "The gap with the coupling is the one to compare with measurement.", "In our tests on 16 gaps under 4 eV, HSE06 with the coupling was 0.2 eV narrower than measured on average, and it can be 1 eV narrower in an ionic crystal.", "Coordinates of k are in the reciprocal axes of the conventional cell.", "The remaining notes are on the crystal's structure and ground state.", "Nearly all the compounds of Ra from which the hull is built are copies of like elements' compounds, so a missing competing phase is likelier than usual."], "caution": "Some of these results are doubtful; see the notes after them.", "values": {"band_gap_eV": 0.5, "gap_type": "indirect, but nearly direct", "valence_top_at": "Γ", "conduction_bottom_at": "near k = (0, 0, 0.17)", "least_direct_gap_eV": 0.51, "least_direct_gap_at": "Γ", "band_gap_with_spin_orbit_eV": 0.24, "gap_type_with_spin_orbit": "indirect", "least_direct_gap_with_spin_orbit_eV": 0.28}, "structure": {"cell": {"a": 4.819, "c": 8.304}, "sites": [["Ra", "1a", 0, 0, 0], ["Cd", "2d", "1/3", "2/3", 0.3708], ["Sb", "2d", "1/3", "2/3", 0.7294]], "relaxed_in": "r²SCAN+rVV10", "starting_structure": "a guess, made by putting other elements into another crystal's structure, with its cell estimated from like compounds, by learned potentials and a fit to DFT's volumes"}, "ground_state": {"method": "r²SCAN+rVV10", "program": "our DFT code", "energy_above_hull_meV_per_atom": 9, "band_gap_eV": 0.22, "band_gap_with_spin_orbit_eV": 0.0, "magnetic_order": "none"}, "repeats": [{"of": "relaxation and ground state", "report": ["VASP relaxed RaCd₂Sb₂ again in r²SCAN+rVV10, from our DFT code's structure but with its own starting spins, with VASP's own PAW files and energies of the elements. Our DFT code's values are in brackets.", "It has space group P-3m1, with a = 4.825 Å (4.819 Å), c = 8.298 Å (8.304 Å), and no atom shifted by more than 0.004 Å within the cell.", "Formation energy: −0.622 eV per atom (−0.627).", "Volume: 33.46 Å³ per atom (33.40).", "Gap in HSE06: 0.48 eV (0.50).", "Gap in r²SCAN+rVV10: 0.20 eV (0.22).", "For the gap, VASP ran HSE06 on a coarse k-mesh. Its gap is corrected by the change in our DFT code's from that mesh to the ground state's, which is −0.04 eV."], "run_times": {"this_calculation": ["The learned potential PET-OMat, finite-difference Hessian to precondition DFT's relaxation (5 atoms): 9 s on 4 vCPUs (Intel Xeon).", "Our DFT code, HSE06 single point with band energies (5 atoms, 18 k-points, bands at 2 k-points): 10 s on 16 vCPUs (AMD EPYC)."]}}], "notes_on_the_results": {"notes": ["At their nearest, the two edges' k-points lie 0.13 Å⁻¹ apart.", "In so narrow a gap the coupling may have inverted the bands, which this calculation doesn't check.", "The remaining notes are on the crystal's structure and ground state.", "The crystal lies 9 meV per atom above another structure of this formula, one built by analogy with a form of BaZn₂Sb₂, in space group Pnma."]}, "run_times": {"this_property": ["Our DFT code, HSE06 single point with band energies, 2 runs (5 atoms, 144 k-points): 14 s (bands at 1 k-point) and 26 s (bands at 4 k-points) on 16 vCPUs (AMD EPYC).", "Our DFT code, HSE06+SOC single point with band energies, 4 runs (5 atoms, 144 k-points): from 1.9 h (bands at 1 k-point) to 4.0 h (bands at 9 k-points) on 32 vCPUs (Intel Xeon), summing to 11 h.", "Together these used 337 vCPU-hours."]}}